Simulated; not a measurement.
{"material": "P6₃/mmc Cr₂AlC(0001) on Fm-3m CaF₂(111)", "family": "metals on semiconductors and insulators", "design": {"substrate": "CaF2", "film": "Cr2AlC", "fit": 1}, "method": "One abrupt interface between two stoichiometric slabs in vacuum, at 0 K, with the film strained to the substrate. Indices are on the axes of each space group's standard setting. Each crystal was relaxed beforehand in r²SCAN+rVV10 in VASP. The learned potential PET-MAD ranked its faces and endings, and with D3 chose the arrangement, and but for magnetic metals and some other magnets set the film's thinning and inner displacements and each slab's far face, which DFT holds as they are. r²SCAN+rVV10 in our DFT code (PAW, 480 eV, dipole correction) relaxed up to 6 Å on each side of the interface, and the same atoms of each slab alone, for up to three pairs of endings. The values are those of the pair with the highest work of separation less the cost of its two cuts, which is the potential's less what the bare slabs gain in DFT. Band edges are those of the unstrained bulk crystals in HSE06, plus any spin–orbit shift from r²SCAN in VASP, lined up by the atoms' potentials in each slab's middle, and followed to the interface along any field there.", "check_against_measurements": {"summary": "The barriers were compared with published measurements on 249 pairs, whatever face was measured and with a pair's two barriers related by its measured gap, and were 0.45 eV off for electrons and 0.53 for holes (root mean square), with the largest misses on wide gaps. Their differences between two substrates under one metal beat predicting none, though for electrons only narrowly without the gaps of over 5 eV, but those between two metals on one substrate didn't: they were 0.44 eV off against 0.38, though 70% of those measured at 0.2 eV or more had the right sign. The works were compared with those of 62 pairs, mostly from liquid drops on ceramics or glass and then raised by 28% (the median by which the solid metals' calculated surface energies exceed their liquids' measured surface tensions), and were 0.76 J/m² too high on average, most of all on nitrides, SiC and diamond, and their differences were worse than predicting none (1.04 against 0.54 J/m²). The dipole is unchecked. Where two metals' barriers were calculated to differ by 0.65 eV or more, the measured difference was typically a third of that, so a ranking of metals is the calculation's, and may not hold in real contacts. The 25 electron barriers that were calculated at 0.6 eV or less, with 1.5 eV or more for holes, were 0.5 eV too low on average. About a fifth of the library was added after this comparison: most of its magnets, ordered alloys and semimetals, every crystal of over 24 atoms, and those with Pr, Nd or a noble gas. Eleven electron barriers with those metals, seven of them Cr's, were then 0.77 eV off, or 0.43 without Cr on BN, which was 2.2 eV too low. Three more were stopped unfinished.", "properties": {"electron barrier": {"bar": "missed, with an error in a change of substrate of 0.63 eV, against a bar of 0.40 and 1.31 for predicting no change", "least_change_taken_as_resolved": "0.65 eV"}, "hole barrier": {"bar": "missed, with an error in a change of substrate of 0.80 eV, against a bar of 0.40 and 1.71 for predicting no change", "least_change_taken_as_resolved": "0.8 eV"}}, "failed": {"a barrier's change between two metals on one substrate": "an error of 0.44 eV, against a bar of 0.40 and 0.38 for predicting no change", "work of separation": "an error in a change of 1.04 J/m², against a bar of 0.45 and 0.54 for predicting no change"}}, "known_limit": "Against measurements of liquid metals on crystals with a gap, this method's works of separation did worse than predicting no change. They are those of ideal, clean faces, and can be many times the measured ones, above all on diamond, SiC and nitrides. Our DFT code often warns that a k-mesh, which is shifted off Γ, lacks the crystal's symmetry. For 107 bulk crystals with that warning, the HSE06 gaps were within 0.1 eV of VASP's. Its effect on the slabs is untested.", "warnings": ["Cr₂AlC is taken to have no magnetic order, and so has no spin here, whether or not r²SCAN would give it a moment.", "Nothing tests how far the two crystals would react in time, or whether this interface could be grown. Other faces, endings or oxygen contents can give very different values."], "substrate": {"formula": "CaF2", "space_group": "Fm-3m", "lattice_lengths_A": [5.427, 5.427, 5.427], "face": "(111)", "cells_in_the_ending": 1, "outer_planes_before_relaxing": "F, Ca at 0.8 Å, F at 1.6 Å", "on_the_relaxed_bare_face": "each element's outermost atom lies at a depth of 0.0 Å for F and 0.8 Å for Ca", "hse06_gap_eV": 9.49, "r2scan_rvv10_gap_without_spin_orbit_coupling_eV": 7.94, "spin_orbit_coupling_included": false, "bare_ionisation_energy_eV": 9.65, "bare_electron_affinity_eV": 0.16}, "film": {"formula": "Cr2AlC", "space_group": "P6_3/mmc", "lattice_lengths_A": [2.824, 2.824, 12.603], "face": "(0001)", "cells_in_the_ending": 1, "outer_planes_before_relaxing": "Cr, C at 1.1 Å, Cr at 2.1 Å", "on_the_relaxed_bare_face": "each element's outermost atom lies at a depth of 0.0 Å for Cr, 1.0 Å for C and 4.2 Å for Al", "note": "The lattice lengths are the unstrained crystal's, and the bare levels the strained film's.", "bare_work_function_eV": 4.73}, "fit": "13 cells of Cr₂AlC(0001) on 7 of CaF₂(111), with [52-70] along [2-31], in 89.3 Å² and 230 atoms; the film is strained by −0.3% and −0.3% in the plane and +0.0% along its normal", "values": {"electron_barrier_eV": 2.79, "hole_barrier_eV": 6.7, "work_of_separation_J_per_m2": 0.71, "shortest_distance_across_A": 2.09, "interface_dipole_eV": 1.78}, "standard_errors": {}, "definitions": {"electron_barrier_eV": "The substrate's conduction edge less the Fermi level.", "hole_barrier_eV": "The Fermi level less the substrate's valence edge.", "work_of_separation_J_per_m2": "The energy to part the interface into two relaxed slabs, with the film still strained.", "shortest_distance_across_A": "The shortest distance between an atom of the substrate and one of the film.", "interface_dipole_eV": "How far joining raises the film's levels against the substrate's, from where a common vacuum level puts them."}, "search": ["the learned potential PET-MAD, with D3's dispersion, relaxed 32 placings of 2 pairs of endings, and has a work of separation of 0.84 J/m² for this one", "CaF₂ ends, before relaxing and in one cell of its face, in F, Ca at 0.8 Å, F at 1.6 Å", "Cr₂AlC ends, before relaxing and in one cell of its face, in Cr, C at 1.1 Å, Cr at 2.1 Å"], "other_endings": ["in the same DFT with Cr₂AlC ending in Al, Cr at 2.1 Å, which ranks 0.15 J/m² behind: electron barrier 3.14 eV, hole barrier 6.35 eV, dipole +1.19 eV and work of separation 0.50 J/m², with a bare work function of 4.49 eV for Cr₂AlC and Al–F nearest across (its joined cell's furthest atom, of F, moved 1.39 Å; less sure, for a rearranged joined cell)"], "bonding": "shortest distance across 2.09 Å (Cr–F, the film's atom first); contacts within 1.17 times their covalent radii and 0.7 Å of both atoms' shortest: Cr–F 7.8 per nm² at 2.09–2.24 Å, Cr–Ca 6.7 per nm² at 3.19–3.47 Å", "structure": {"cell_A": [[-1.919, 9.97, 0.0], [-7.675, -6.647, 0.0], [0.0, 0.0, 43.2]], "symbols": "F Ca F F Ca F F Ca F F Ca F F Ca F F Ca F F Ca F F Ca F F Ca F F Ca F F Ca F F Ca F F Ca F F Ca F F Ca F F Ca F F Ca F F Ca F F Ca F F Ca F F Ca F F Ca F F Ca F F Ca F F Ca F F Ca F F Ca F F Ca F F Ca F F Ca F F Ca F F Ca F F Ca F F Ca F F Ca F F Ca F F Ca F F Ca F F Ca F F Ca F F Ca F F Ca F Al Cr C Cr Al Cr C Cr Al Cr C Cr Al Cr C Cr Al Cr C Cr Al Cr C Cr Al Cr C Cr Al Cr C Cr Al Cr C Cr Al Cr C Cr Al Cr C Cr Al Cr C Cr Al Cr C Cr Al Cr C Cr Al Cr C Cr Al Cr C Cr Al Cr C Cr Al Cr C Cr Al Cr C Cr Al Cr C Cr Al Cr C Cr Al Cr C Cr Al Cr C Cr Al Cr C Cr Al Cr C Cr Al Cr C Cr", "substrate_atoms": 126, "positions_from_the_learned_potential_A": [[-5.75, -3.32, 6.54], [-3.84, -2.22, 7.34], [-5.75, -1.11, 8.13], [-3.84, -2.22, 9.68], [-5.76, -1.11, 10.46], [-5.76, -3.32, 11.25], [-5.76, -1.11, 12.82], [-5.76, -3.32, 13.6], [-3.84, -2.22, 14.39], [-5.76, -3.32, 15.95], [-3.84, -2.22, 16.74], [-5.76, -1.11, 17.52], [-3.82, -2.21, 19.14], [-5.76, -1.1, 19.84], [-5.75, -3.28, 20.67], [-5.73, -1.06, 22.35], [-5.74, -3.35, 22.93], [-3.89, -2.46, 23.9], [-7.67, 0.0, 6.54], [-5.75, 1.11, 7.34], [-7.67, 2.22, 8.13], [-5.76, 1.11, 9.68], [-7.68, 2.21, 10.46], [-7.67, -0.0, 11.25], [-7.67, 2.22, 12.82], [-7.67, -0.0, 13.6], [-5.76, 1.11, 14.39], [-7.67, -0.0, 15.95], [-5.76, 1.11, 16.74], [-7.67, 2.22, 17.52], [-5.76, 1.1, 19.14], [-7.68, 2.21, 19.82], [-7.69, -0.04, 20.75], [-7.69, 2.23, 22.18], [-7.68, 0.03, 23.04], [-5.95, 1.28, 23.91], [-3.83, 0.0, 6.54], [-1.92, 1.11, 7.34], [-3.83, 2.22, 8.13], [-1.92, 1.11, 9.68], [-3.84, 2.21, 10.46], [-3.84, -0.0, 11.25], [-3.84, 2.22, 12.82], [-3.84, -0.0, 13.6], [-1.92, 1.11, 14.39], [-3.84, -0.0, 15.95], [-1.92, 1.11, 16.74], [-3.84, 2.22, 17.52], [-1.93, 1.12, 19.14], [-3.83, 2.21, 19.84], [-3.84, 0.0, 20.74], [-3.82, 2.17, 22.35], [-3.84, -0.0, 23.05], [-1.67, 1.2, 23.91], [-5.75, 3.33, 6.54], [-3.84, 4.43, 7.34], [-5.75, 5.54, 8.13], [-3.84, 4.43, 9.68], [-5.76, 5.54, 10.46], [-5.76, 3.32, 11.25], [-5.76, 5.54, 12.82], [-5.76, 3.32, 13.6], [-3.84, 4.43, 14.39], [-5.76, 3.32, 15.95], [-3.84, 4.43, 16.74], [-5.76, 5.54, 17.52], [-3.83, 4.44, 19.13], [-5.74, 5.54, 19.82], [-5.73, 3.3, 20.67], [-5.75, 5.52, 22.18], [-5.79, 3.33, 22.93], [-4.06, 4.39, 23.9], [-9.59, 3.33, 6.54], [-7.67, 4.43, 7.34], [-7.67, -4.43, 8.13], [-7.67, 4.43, 9.68], [-7.68, -4.43, 10.46], [-1.92, 9.97, 11.25], [-7.67, -4.43, 12.82], [0.0, 0.0, 13.6], [-7.67, 4.43, 14.39], [0.0, 0.0, 15.95], [-7.67, 4.43, 16.74], [-7.67, -4.43, 17.52], [-7.67, 4.43, 19.15], [-7.68, -4.42, 19.82], [-0.04, -0.01, 20.67], [-7.66, -4.41, 22.18], [-7.66, -6.61, 22.93], [-7.67, 4.43, 23.78], [-1.91, 3.33, 6.54], [-7.67, -2.22, 7.34], [-1.91, 5.54, 8.13], [-7.67, -2.22, 9.68], [-1.92, 5.54, 10.46], [-1.92, 3.32, 11.25], [-1.92, 5.54, 12.82], [-1.92, 3.32, 13.6], [-7.67, -2.22, 14.39], [-1.92, 3.32, 15.95], [-7.67, -2.22, 16.74], [-1.92, 5.54, 17.52], [-7.69, -2.21, 19.13], [-1.92, 5.54, 19.84], [-1.95, 3.36, 20.75], [-1.92, 5.54, 22.43], [-1.89, 3.31, 23.04], [-7.53, -2.38, 23.9], [-3.83, 6.65, 6.54], [-1.92, 7.75, 7.34], [-1.91, -1.11, 8.13], [-1.92, 7.75, 9.68], [-1.92, -1.11, 10.46], [-3.84, 6.64, 11.25], [-1.92, -1.11, 12.82], [-3.84, 6.65, 13.6], [-1.92, 7.75, 14.39], [-3.84, 6.65, 15.95], [-1.92, 7.75, 16.74], [-1.92, -1.11, 17.52], [-1.92, 7.74, 19.13], [-1.92, -1.11, 19.84], [-3.79, 6.66, 20.75], [-1.96, -1.1, 22.35], [-3.86, 6.63, 23.04], [-1.84, 7.97, 23.91], [-3.1, 8.1, 36.66], [-3.24, 6.48, 34.49], [-4.57, 7.42, 33.42], [-3.1, 8.1, 32.34], [-3.28, 6.5, 30.27], [-3.09, 8.16, 28.2], [-4.56, 7.43, 27.14], [-3.19, 6.47, 26.19], [-1.92, 5.54, 36.66], [-2.06, 3.93, 34.49], [-3.39, 4.86, 33.42], [-1.91, 5.55, 32.34], [-2.06, 3.9, 30.27], [-1.91, 5.55, 28.29], [-3.4, 4.88, 27.22], [-2.07, 3.99, 26.19], [-7.97, 1.2, 36.66], [-8.11, -0.42, 34.49], [-1.77, 7.17, 33.42], [-7.97, 1.2, 32.34], [-8.1, -0.39, 30.27], [-7.94, 1.3, 28.14], [-1.75, 7.17, 27.22], [-8.16, -0.45, 26.19], [-0.74, 2.99, 36.66], [-0.88, 1.37, 34.49], [-2.21, 2.31, 33.42], [-0.73, 2.99, 32.34], [-0.86, 1.35, 30.23], [-0.67, 2.92, 28.14], [-2.22, 2.33, 27.14], [-1.03, 1.38, 25.93], [-6.79, -1.36, 36.66], [-6.93, -2.98, 34.49], [-8.26, -2.04, 33.42], [-6.79, -1.36, 32.34], [-6.92, -2.99, 30.24], [-6.75, -1.38, 28.2], [-8.27, -2.04, 27.22], [-7.05, -2.83, 25.95], [-5.17, 0.94, 36.66], [-5.31, -0.67, 34.49], [-6.64, 0.26, 33.42], [-5.16, 0.95, 32.34], [-5.31, -0.66, 30.25], [-5.17, 0.99, 28.17], [-6.65, 0.25, 27.14], [-5.29, -0.64, 26.1], [-7.23, -6.22, 36.66], [-9.29, 2.14, 34.49], [-1.03, -0.25, 33.42], [-7.23, -6.21, 32.34], [-9.28, 2.17, 30.24], [-7.19, -6.2, 27.98], [-1.01, -0.25, 27.0], [-1.68, 8.62, 25.95], [-5.61, -3.91, 36.66], [-7.67, 4.44, 34.49], [-7.08, -4.59, 33.42], [-5.6, -3.91, 32.34], [-7.67, 4.44, 30.18], [-5.61, -3.94, 27.98], [-7.1, -4.58, 26.82], [-7.67, 4.44, 25.82], [-3.99, -1.61, 36.66], [-4.13, -3.23, 34.49], [-5.46, -2.29, 33.42], [-3.98, -1.61, 32.34], [-4.16, -3.24, 30.23], [-4.01, -1.64, 28.17], [-5.47, -2.3, 26.99], [-4.04, -3.1, 25.93], [-2.36, 0.69, 36.66], [-2.51, -0.93, 34.49], [-3.83, 0.01, 33.42], [-2.36, 0.69, 32.34], [-2.51, -0.92, 30.25], [-2.32, 0.69, 28.17], [-3.83, 0.01, 27.17], [-2.54, -0.93, 26.11], [-6.35, 3.5, 36.66], [-6.49, 1.88, 34.49], [-7.82, 2.82, 33.42], [-6.34, 3.5, 32.34], [-6.48, 1.92, 30.23], [-6.37, 3.53, 27.98], [-7.82, 2.8, 26.83], [-6.42, 1.75, 25.93], [-4.73, 5.8, 36.66], [-4.87, 4.18, 34.49], [-6.2, 5.12, 33.42], [-4.72, 5.8, 32.34], [-4.9, 4.19, 30.24], [-4.81, 5.79, 28.14], [-6.18, 5.14, 26.83], [-4.69, 4.23, 25.95], [-3.54, 3.24, 36.66], [-3.69, 1.63, 34.49], [-5.02, 2.56, 33.42], [-3.54, 3.25, 32.34], [-3.69, 1.62, 30.25], [-3.58, 3.23, 28.19], [-5.02, 2.59, 26.99], [-3.66, 1.6, 26.1]], "relaxed_positions_A": [[-5.75, -3.32, 6.54], [-3.84, -2.22, 7.34], [-5.75, -1.11, 8.13], [-3.84, -2.22, 9.68], [-5.76, -1.11, 10.46], [-5.76, -3.32, 11.25], [-5.76, -1.11, 12.82], [-5.76, -3.32, 13.6], [-3.84, -2.22, 14.39], [-5.76, -3.32, 15.95], [-3.84, -2.22, 16.74], [-5.76, -1.11, 17.52], [-3.82, -2.21, 19.08], [-5.76, -1.1, 19.88], [-5.74, -3.29, 20.62], [-5.72, -1.06, 22.27], [-5.72, -3.36, 22.94], [-3.86, -2.44, 23.85], [-7.67, 0.0, 6.54], [-5.75, 1.11, 7.34], [-7.67, 2.22, 8.13], [-5.76, 1.11, 9.68], [-7.68, 2.21, 10.46], [-7.67, -0.0, 11.25], [-7.67, 2.22, 12.82], [-7.67, 0.0, 13.6], [-5.76, 1.11, 14.39], [-7.67, 0.0, 15.95], [-5.76, 1.11, 16.74], [-7.67, 2.22, 17.52], [-5.76, 1.1, 19.09], [-7.68, 2.2, 19.85], [-7.68, -0.03, 20.69], [-7.7, 2.22, 22.13], [-7.7, 0.01, 23.07], [-5.94, 1.24, 23.85], [-3.83, 0.0, 6.54], [-1.92, 1.11, 7.34], [-3.83, 2.22, 8.13], [-1.92, 1.11, 9.68], [-3.84, 2.21, 10.46], [-3.84, -0.0, 11.25], [-3.84, 2.22, 12.82], [-3.84, 0.0, 13.6], [-1.92, 1.11, 14.39], [-3.84, 0.0, 15.95], [-1.92, 1.11, 16.74], [-3.84, 2.22, 17.52], [-1.93, 1.12, 19.08], [-3.83, 2.21, 19.88], [-3.84, 0.0, 20.66], [-3.82, 2.17, 22.27], [-3.84, 0.0, 23.03], [-1.71, 1.2, 23.85], [-5.75, 3.33, 6.54], [-3.84, 4.43, 7.34], [-5.75, 5.54, 8.13], [-3.84, 4.43, 9.68], [-5.76, 5.54, 10.46], [-5.76, 3.32, 11.25], [-5.76, 5.54, 12.82], [-5.76, 3.32, 13.6], [-3.84, 4.43, 14.39], [-5.76, 3.32, 15.95], [-3.84, 4.43, 16.74], [-5.76, 5.54, 17.52], [-3.83, 4.44, 19.08], [-5.74, 5.54, 19.85], [-5.74, 3.3, 20.62], [-5.75, 5.52, 22.14], [-5.81, 3.31, 22.94], [-4.06, 4.37, 23.83], [-9.59, 3.33, 6.54], [-7.67, 4.43, 7.34], [-7.67, -4.43, 8.13], [-7.67, 4.43, 9.68], [-7.68, -4.43, 10.46], [-1.92, 9.97, 11.25], [-7.67, -4.43, 12.82], [0.0, 0.0, 13.6], [-7.67, 4.43, 14.39], [0.0, 0.0, 15.95], [-7.67, 4.43, 16.74], [-7.67, -4.43, 17.52], [-7.67, 4.43, 19.09], [-7.68, -4.42, 19.85], [-0.03, -0.0, 20.62], [-7.66, -4.41, 22.13], [-7.66, -6.59, 22.93], [-7.67, 4.43, 23.72], [-1.91, 3.33, 6.54], [-7.67, -2.22, 7.34], [-1.91, 5.54, 8.13], [-7.67, -2.22, 9.68], [-1.92, 5.54, 10.46], [-1.92, 3.32, 11.25], [-1.92, 5.54, 12.82], [-1.92, 3.32, 13.6], [-7.67, -2.22, 14.39], [-1.92, 3.32, 15.95], [-7.67, -2.22, 16.74], [-1.92, 5.54, 17.52], [-7.69, -2.21, 19.08], [-1.92, 5.54, 19.89], [-1.94, 3.34, 20.69], [-1.92, 5.54, 22.29], [-1.89, 3.34, 23.07], [-7.5, -2.37, 23.83], [-3.83, 6.65, 6.54], [-1.92, 7.75, 7.34], [-1.91, -1.11, 8.13], [-1.92, 7.75, 9.68], [-1.92, -1.11, 10.46], [-3.84, 6.64, 11.25], [-1.92, -1.11, 12.82], [-3.84, 6.65, 13.6], [-1.92, 7.75, 14.39], [-3.84, 6.65, 15.95], [-1.92, 7.75, 16.74], [-1.92, -1.11, 17.52], [-1.92, 7.74, 19.08], [-1.93, -1.11, 19.88], [-3.81, 6.66, 20.69], [-1.97, -1.1, 22.27], [-3.83, 6.62, 23.07], [-1.86, 7.99, 23.83], [-3.11, 8.09, 36.62], [-3.25, 6.48, 34.44], [-4.58, 7.42, 33.38], [-3.1, 8.1, 32.3], [-3.29, 6.49, 30.24], [-3.09, 8.14, 28.18], [-4.57, 7.41, 27.1], [-3.18, 6.46, 26.19], [-1.93, 5.54, 36.62], [-2.07, 3.92, 34.44], [-3.4, 4.86, 33.38], [-1.92, 5.54, 32.3], [-2.05, 3.88, 30.24], [-1.92, 5.54, 28.28], [-3.42, 4.87, 27.19], [-2.08, 4.0, 26.19], [-7.98, 1.19, 36.62], [-8.12, -0.42, 34.44], [-1.77, 7.16, 33.38], [-7.97, 1.2, 32.3], [-8.09, -0.39, 30.24], [-7.94, 1.28, 28.13], [-1.76, 7.18, 27.2], [-8.18, -0.47, 26.19], [-0.75, 2.98, 36.62], [-0.89, 1.36, 34.44], [-2.22, 2.3, 33.38], [-0.74, 2.98, 32.3], [-0.85, 1.34, 30.21], [-0.69, 2.92, 28.13], [-2.21, 2.31, 27.1], [-0.99, 1.36, 25.94], [-6.8, -1.36, 36.62], [-6.94, -2.98, 34.44], [-8.27, -2.04, 33.38], [-6.79, -1.36, 32.3], [-6.92, -3.0, 30.21], [-6.76, -1.39, 28.18], [-8.26, -2.06, 27.19], [-7.02, -2.87, 25.96], [-5.17, 0.94, 36.62], [-5.32, -0.68, 34.44], [-6.64, 0.26, 33.38], [-5.17, 0.94, 32.3], [-5.31, -0.67, 30.23], [-5.18, 0.97, 28.16], [-6.65, 0.26, 27.1], [-5.31, -0.65, 26.1], [-7.24, -6.22, 36.62], [-9.3, 2.13, 34.44], [-1.04, -0.25, 33.38], [-7.23, -6.22, 32.3], [-9.28, 2.16, 30.21], [-7.19, -6.2, 27.99], [-1.01, -0.25, 26.99], [-1.67, 8.66, 25.96], [-5.62, -3.92, 36.62], [-7.68, 4.43, 34.44], [-7.09, -4.6, 33.38], [-5.61, -3.92, 32.3], [-7.68, 4.44, 30.17], [-5.62, -3.96, 27.99], [-7.1, -4.6, 26.83], [-7.68, 4.43, 25.81], [-3.99, -1.62, 36.62], [-4.14, -3.24, 34.44], [-5.46, -2.3, 33.38], [-3.99, -1.62, 32.3], [-4.17, -3.25, 30.21], [-4.0, -1.64, 28.16], [-5.47, -2.31, 27.0], [-4.08, -3.13, 25.94], [-2.37, 0.68, 36.62], [-2.51, -0.94, 34.44], [-3.84, 0.0, 33.38], [-2.36, 0.68, 32.3], [-2.52, -0.93, 30.23], [-2.33, 0.69, 28.16], [-3.84, 0.01, 27.14], [-2.53, -0.94, 26.1], [-6.36, 3.49, 36.62], [-6.5, 1.88, 34.44], [-7.83, 2.81, 33.38], [-6.35, 3.5, 32.3], [-6.49, 1.92, 30.21], [-6.38, 3.53, 27.99], [-7.82, 2.8, 26.83], [-6.44, 1.78, 25.94], [-4.73, 5.79, 36.62], [-4.87, 4.18, 34.44], [-6.2, 5.11, 33.38], [-4.72, 5.8, 32.3], [-4.9, 4.18, 30.21], [-4.8, 5.79, 28.12], [-6.19, 5.13, 26.83], [-4.74, 4.2, 25.96], [-3.55, 3.24, 36.62], [-3.69, 1.62, 34.44], [-5.02, 2.56, 33.38], [-3.54, 3.24, 32.3], [-3.69, 1.62, 30.23], [-3.58, 3.23, 28.18], [-5.03, 2.58, 26.99], [-3.67, 1.6, 26.1]], "largest_force_eV_per_A": 0.044}, "run_times": ["structure search with the learned potential PET-MAD and D3 (230 atoms): 401 s on 16 vCPUs (AMD EPYC).", "r²SCAN+rVV10 potentials and edges of a bulk crystal in our DFT code (3 atoms): 9 s on 16 vCPUs (Intel Xeon).", "HSE06 band edges of a bulk crystal in our DFT code (3 atoms): 5 s on 16 vCPUs (Intel Xeon).", "r²SCAN+rVV10 relaxation of a slab in our DFT code, 5 runs (104 to 230 atoms): 47 to 1,748 s each on 16 vCPUs (AMD EPYC, Intel Xeon).", "r²SCAN+rVV10 single point of a slab in our DFT code, 2 runs (230 atoms): 274 to 506 s each on 60 vCPUs (Intel Xeon).", "r²SCAN+rVV10 single point of a slab in our DFT code, 3 runs (104 to 126 atoms): 97 to 177 s each on 16 vCPUs (Intel Xeon)."]}